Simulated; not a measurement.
{"formula": "CaNi4Cu", "space_group": "P-6m2", "property": "Bader charges", "method": {"name": "r²SCAN, with Bader's analysis of the density", "program": "our DFT code", "known_error": "In our tests on over 100 crystals, our DFT code's and VASP's mean charges of an element differed by 0.01 e in the median, and by about 0.3 e at most, in perchlorates, where our DFT code's match a calculation with all the electrons."}, "notes": ["A Bader charge is not an oxidation state: in a salt it's usually smaller, and in an alloy it also counts how the atoms share the space.", "Our own script averages the atoms' charges, and gives any maximum of the density on a bond between two like atoms of a non-metal or metalloid to those atoms.", "Electrons between the atoms, as in an electride, count as an atom's unless the density has a maximum there.", "The remaining notes are on the crystal's structure and ground state.", "r²SCAN can give a metal moments that are too large, or that the real one lacks, and can choose the wrong order."], "values": {"mean_charges_e": {"Ca": 1.37, "Ni": -0.29, "Cu": -0.22}, "mean_basin_volumes_Å3": {"Ca": 12.3, "Ni": 14.0, "Cu": 13.1}}, "structure": {"cell": {"a": 4.901, "c": 3.914}, "sites": [["Ca", "1a", 0, 0, 0], ["Ni", "1c", "1/3", "2/3", 0], ["Ni", "3k", 0.4992, 0.5008, 0.5], ["Cu", "1e", "2/3", "1/3", 0]], "relaxed_in": "r²SCAN", "starting_structure": "a guess, made by putting other elements into another crystal's structure, and relaxing or resizing it with learned potentials"}, "ground_state": {"method": "r²SCAN", "program": "our DFT code", "energy_above_hull_meV_per_atom": 0, "magnetic_order": "ferromagnetic"}, "run_times": {"this_property": ["Our DFT code, r²SCAN single point with Bader charges (6 atoms, 1,300 k-points, spin-polarised): 68 s on 4 vCPUs (AMD EPYC)."]}}